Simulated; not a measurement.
{"formula": "CsTcF8", "space_group": "P4/nmm", "property": "orbital make-up of the electronic states", "method": {"name": "r²SCAN, with Löwdin's projections of the states", "program": "our DFT code", "known_error": "In our tests on 61 crystals, our DFT code and VASP agreed within 0.05 eV on a centre and 1 point on a share nine times in ten, but another choice of orbitals often changes a share by 10 to 60% of itself, and typically moves a centre by 0.1 eV, or by 0.3 for an early metal's d and 0.7 for a metal's p."}, "notes": ["Our DFT code projects the states on free atoms' orbitals, made orthogonal by Löwdin's method, and our own script averages over energy, so counts and shares are approximate.", "A shell's centre is the mean energy of the middle 80% of its filled states, over all its element's atoms, and its marks are the means around their 10% and 90% points. Its count includes its share of the bonds, so a formally empty shell has one too.", "What a shell has below the lowest energy that is counted, as in the 2s bands of N, O and F, is left out, so its count can be short.", "Energies are from the valence-band top, and states are counted down to −12 eV, or −17 for Cs 5p. A shell may have gaps between its marks, so its centre is a mean and needn't be a level. Weight in a distant band can pull a mark far out, and the centre too.", "The shares of the highest filled and the lowest empty state are means over any states that are degenerate with them. Those within 0.3 eV can differ, since a flatter band nearby can outweigh that state.", "The rest of the states lies in shells that aren't named, such as most elements' outer s, or in no orbital, as between the atoms. Most metals' empty p shells aren't projected on, so their neighbours' counts and shares take in part of that weight.", "The empty d shell of Cs isn't projected on, so the other atoms' shares take in part of that weight.", "These states are calculated without spin–orbit coupling, which would split Cs 5p.", "The remaining notes are on the crystal's structure and ground state.", "The gap of a halide in r²SCAN is typically 25 to 35% too narrow, by our tests."], "structure": {"origin_choice": 2, "cell": {"a": 7.867, "c": 5.063}, "sites": [["Cs", "2a", 0.75, 0.25, 0], ["Tc", "2c", 0.25, 0.25, 0.3823], ["F", "8i", 0.25, 0.0466, 0.5807], ["F", "8j", 0.1067, 0.1067, 0.1767]], "relaxed_in": "r²SCAN", "starting_structure": "a guess, made by putting other elements into another crystal's structure, and relaxing or resizing it with learned potentials"}, "values": {"filled_shells": {"Cs 5p": {"electrons_per_atom": 6.0, "centre_eV": -3.68, "lower_mark_eV": -4.3, "upper_mark_eV": -2.3}, "Tc 4d": {"electrons_per_atom": 3.8, "centre_eV": -5.38, "lower_mark_eV": -5.6, "upper_mark_eV": -4.6}, "F 2p": {"electrons_per_atom": 5.4, "centre_eV": -2.07, "lower_mark_eV": -5.1, "upper_mark_eV": -0.4}}, "shares_within_0.3_eV_of_the_valence_band_top_percent": {"F 2p": 100}, "shares_within_0.3_eV_of_the_conduction_band_bottom_percent": {"Tc 4d": 57, "F 2p": 41, "the rest": 2}, "shares_of_the_highest_filled_state_percent": {"F 2p": 100}, "shares_of_the_lowest_empty_state_percent": {"Tc 4d": 58, "F 2p": 40, "the rest": 3}}, "ground_state": {"method": "r²SCAN", "program": "our DFT code", "energy_above_hull_meV_per_atom": 0, "magnetic_order": "none"}, "notes_on_the_results": {"notes": ["The highest energy at which Cs 5p holds most of the states is −3.25 eV, and the next band begins 0.05 eV above that."]}, "run_times": {"this_property": ["Our DFT code, r²SCAN single point with density of states (20 atoms, 80 k-points, 539-point k-mesh for the density of states): 30 s on 16 vCPUs (Intel Xeon)."]}}